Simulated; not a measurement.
{"series": "Paramagnetic Au on a site of a group-IV crystal, at the charge +1, with S = 1", "what_changes": "the host or the site, and with them perhaps the atom that holds the spin", "about": "These values are gathered from the members' own records, and the series may have further members that aren't given here. A pair of members is compared in the methods that have both. The methods disagree on it if two put it in opposite orders, each by more than any stated margin, and it's otherwise too close to tell if one is within that margin. Signs are counted likewise. A percentage is null where the mean size is within the margin. Agreement between methods doesn't show that they're right.", "quantities": [{"quantity": "the isotropic hyperfine coupling of ¹⁹⁷Au, in MHz", "methods_and_checks": ["These are calculated by DFT in VASP, in HSE06, a dielectric-dependent PBE0, r²SCAN and PBEsol, all at HSE06's static structure, with no spin–orbit coupling. Even in the hybrids, a small isotropic part can be off by tens of per cent or more for that reason, as each record's tests on radicals show. Each cell has one k-point. For the same spin density a coupling goes as 1/S. Against measured couplings, HSE06's median error in size was 7% for nuclei other than transition-metal guests' own, which passed our check, and 39% for those, which missed it: d³ and d⁵ ions were too small, and the d⁷ and d⁸ ions of Co, Ni and Cu too large."], "members": [{"member": "Au_C(+1) in diamond", "note": "another state is close", "HSE06": -66.4, "DD-PBE0": -58.7, "r²SCAN": -75.2}, {"member": "Au_Si(+1) in 3C-SiC", "note": "another state is close; its own record has a further note", "HSE06": -75.3, "DD-PBE0": -63.0, "r²SCAN": -69.1}, {"member": "Au_Si(+1) in 4H-SiC", "note": "on the hexagonal site of Si; another state is close"}, {"member": "Au_Si(+1) in SiGe, ordered as zinc blende (the real alloy is random)", "note": "another state is close; its own record has a further note. In PBEsol this coupling differs between the one k-point and a mesh by 18% of the larger.", "HSE06": -39.0, "DD-PBE0": -24.0, "r²SCAN": -38.3, "PBEsol": -11.4}, {"member": "Au_Si(+1) in silicon", "note": "another state is close. In PBEsol this coupling differs between the one k-point and a mesh by 13% of the larger.", "HSE06": -41.9, "DD-PBE0": -30.1, "r²SCAN": -44.4, "PBEsol": -14.9}]}, {"quantity": "the net spin in the space that is nearer to the guest than to any other atom, in electrons", "methods_and_checks": ["These are calculated by DFT in VASP, in HSE06, a dielectric-dependent PBE0, r²SCAN and PBEsol, all at HSE06's static structure, with no spin–orbit coupling. Even in the hybrids, a small isotropic part can be off by tens of per cent or more for that reason, as each record's tests on radicals show. Each cell has one k-point. For the same spin density a coupling goes as 1/S. Against measured couplings, HSE06's median error in size was 7% for nuclei other than transition-metal guests' own, which passed our check, and 39% for those, which missed it: d³ and d⁵ ions were too small, and the d⁷ and d⁸ ions of Co, Ni and Cu too large."], "members": [{"member": "Au_C(+1) in diamond", "note": "another state is close", "HSE06": 0.374, "DD-PBE0": 0.377, "r²SCAN": 0.367, "PBEsol": 0.378}, {"member": "Au_Si(+1) in 3C-SiC", "note": "another state is close; its own record has a further note", "HSE06": 0.365, "DD-PBE0": 0.367, "r²SCAN": 0.364, "PBEsol": 0.346}, {"member": "Au_Si(+1) in 4H-SiC", "note": "on the hexagonal site of Si; another state is close", "HSE06": 0.377, "DD-PBE0": 0.381, "r²SCAN": 0.38, "PBEsol": 0.37}, {"member": "Au_Si(+1) in SiGe, ordered as zinc blende (the real alloy is random)", "note": "another state is close; its own record has a further note", "HSE06": 0.317, "DD-PBE0": 0.284, "r²SCAN": 0.297, "PBEsol": 0.25}, {"member": "Au_Si(+1) in silicon", "note": "another state is close", "HSE06": 0.34, "DD-PBE0": 0.314, "r²SCAN": 0.32, "PBEsol": 0.279}], "agreement": {"margin": 0.02, "all methods": {"on_each_member's_sign": {"agree": 5, "disagree": 0}, "on_each_pair's_order": {"agree": 7, "disagree": 0, "too_close_to_tell": 3}}, "DD-PBE0 against HSE06": {"on_each_member's_sign": {"agree": 5, "disagree": 0}, "on_each_pair's_order": {"agree": 7, "disagree": 0, "too_close_to_tell": 3}, "mean_difference": -0.01, "mean_absolute_difference_as_percent_of_the_mean_size": 3.8, "mean_absolute_difference_in_changes_between_members_as_percent_of_their_mean_size": 66.9}, "r²SCAN against HSE06": {"on_each_member's_sign": {"agree": 5, "disagree": 0}, "on_each_pair's_order": {"agree": 7, "disagree": 0, "too_close_to_tell": 3}, "mean_difference": -0.009, "mean_absolute_difference_as_percent_of_the_mean_size": 2.9, "mean_absolute_difference_in_changes_between_members_as_percent_of_their_mean_size": 42.2}, "PBEsol against HSE06": {"on_each_member's_sign": {"agree": 5, "disagree": 0}, "on_each_pair's_order": {"agree": 7, "disagree": 0, "too_close_to_tell": 3}, "mean_difference": -0.03, "mean_absolute_difference_as_percent_of_the_mean_size": 8.9, "mean_absolute_difference_in_changes_between_members_as_percent_of_their_mean_size": 127.3}}}]}